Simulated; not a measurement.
{"series": "Single impacts of H at 25 eV on a rearranged form of amorphous Si₃N₄ with NH₂ and NH, along the normal", "what_changes": "the aim", "about": "These values are gathered from the members' own records, and the series may have further members that aren't given here. A pair of members is compared in the methods that have both. The methods disagree on it if two put it in opposite orders, each by more than any stated margin, and it's otherwise too close to tell if one is within that margin. Signs are counted likewise. A percentage is null where the mean size is within the margin. Agreement between methods doesn't show that they're right.", "quantities": [{"quantity": "the greatest kinetic energy of any of the slab's atoms, in eV", "methods_and_checks": ["Each value is from one trajectory of a neutral atom into a slab at rest, by Born–Oppenheimer dynamics in VASP in the functional that is named. It hasn't been checked against measurements."], "members": [{"member": "a point 0.1 Å from the highest Si atom", "r²SCAN": 2.0}, {"member": "point 1 of an evenly scattered sequence", "note": "Its own record lists a doubt.", "r²SCAN": 1.75}]}, {"quantity": "the potential energy at the step with the greatest force on the projectile, in eV", "methods_and_checks": ["Single points in VASP on structures from one r²SCAN trajectory for each member, counted from the slab at rest and the projectile far away. All the methods share those structures, and what an impact leaves is partly chance, so their agreement doesn't make a jump between members a trend. No such energy has been checked against a measurement."], "members": [{"member": "a point 0.1 Å from the highest Si atom", "r²SCAN": 18.69, "r²SCAN+rVV10": 18.66, "PBEsol": 18.59, "RPBE": 18.93}, {"member": "point 1 of an evenly scattered sequence", "note": "Its own record lists a doubt.", "r²SCAN": 18.14, "r²SCAN+rVV10": 18.12, "PBEsol": 17.98, "RPBE": 18.35}], "agreement": {"margin": 0.2, "all methods": {"on_each_member's_sign": {"agree": 2, "disagree": 0}, "on_each_pair's_order": {"agree": 1, "disagree": 0}}, "r²SCAN+rVV10 against r²SCAN": {"on_each_member's_sign": {"agree": 2, "disagree": 0}, "on_each_pair's_order": {"agree": 1, "disagree": 0}, "mean_difference": -0.025, "mean_absolute_difference_as_percent_of_the_mean_size": 0.1, "mean_absolute_difference_in_changes_between_members_as_percent_of_their_mean_size": 1.8}, "PBEsol against r²SCAN": {"on_each_member's_sign": {"agree": 2, "disagree": 0}, "on_each_pair's_order": {"agree": 1, "disagree": 0}, "mean_difference": -0.13, "mean_absolute_difference_as_percent_of_the_mean_size": 0.7, "mean_absolute_difference_in_changes_between_members_as_percent_of_their_mean_size": 10.9}, "RPBE against r²SCAN": {"on_each_member's_sign": {"agree": 2, "disagree": 0}, "on_each_pair's_order": {"agree": 1, "disagree": 0}, "mean_difference": 0.225, "mean_absolute_difference_as_percent_of_the_mean_size": 1.2, "mean_absolute_difference_in_changes_between_members_as_percent_of_their_mean_size": 5.5}}}]}